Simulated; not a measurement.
{"property": "local vibrational modes of a defect", "host": "monoclinic ZrO₂", "formula": "ZrO2", "defect": "a vacancy of Zr paired with an interstitial H", "symbol": "v_Zr–H_i", "charge": "-3", "space_group_of_the_host": "P2_1/c", "series": ["Local modes of an interstitial H paired with another defect, in monoclinic ZrO₂", "Local modes of v_Zr–H_i in monoclinic ZrO₂, by charge", "Local modes of v_Zr–H_i(-3) across hosts"], "method": "Every value is calculated by DFT, and not measured, in the plane-wave PAW program VASP 6.6.1, and is in the meta-GGA r²SCAN unless it's under another method's name. The cell has 72 sites, on the lattice of r²SCAN in our DFT code, with one mean-value k-point, a cutoff of 500 eV and the PAW files H_GW, O_GW_new and Zr_sv_GW. Its charge has a uniform background, and its forces no correction for that. Each run began with a rough one in PBEsol, from neutral atoms, whose mismatch in charge can set off a BRMIX warning there. The form and spin that it starts from were the lowest at this charge in HSE06, in a search of many sites, shapes and spins in our DFT code, on an earlier build, in which this charge is stable for some Fermi levels. That leaves out states whose carrier spreads into the host's bands. Such a search misses a lower form in about 4% of cases. r²SCAN relaxed that start, and moved the light atom (H#1) by ±0.02 Å along three axes. The other force constants began as the perfect supercell's in r²SCAN, with guessed springs for new bonds. Those that a local mode needs were then calculated, by further moves along it, until at least 95% of it lay along calculated moves. That analysis is by our own code. To compare methods, the screened hybrid HSE06 and the GGAs PBEsol and RPBE were each set to relax the defect in that cell, and to move it there along the highest of those modes, up to three (only the highest of a degenerate set), allowing for a small change in their shape. All keep that one lattice. Each method's own would change its values. A stretch's anharmonic levels solve Schrödinger's equation on r²SCAN's curve along that mode alone. That leaves out its coupling to bends, rotation and the neighbours' own motion, which matters most for H between two atoms or in a strong hydrogen bond. There is no dispersion term, spin–orbit coupling, temperature or zero-point expansion of the lattice.", "lab_check": "For modes of H, r²SCAN passed a check against 43 measured lines, mostly stretches, in Si, Ge, III–V and II–VI compounds and oxides. Taking the anharmonic fundamental where one is given, it was 3.3% off on average and 12% at worst, and its changes between defects in one host were 15% off, with the right sign in all 61 that were over 3%. Ten of those stretches have only a harmonic value, which was 5% too high on average. With the same anharmonic shifts, HSE06 was about 4% off (mostly too high), PBEsol 6% (mostly too low) and RPBE 3%. Over both H and heavier atoms, 45 isotope shifts were 4.6% off. Most of the measured lines were read in abstracts, reviews and tables, and no mode in a gap of the host's bands was among them.", "known_error": "In 95 defects in oxides, nitrides and other crystals with wide gaps, a cell of about twice this size changed local modes by 0.5% on average and 2.6% at most, but for one that relaxed otherwise. A 2×2×2 k-mesh changed those of about 120 defects by 0.2% on average and 3% at most. Harder PAW files at 950 eV changed 115 defects' modes by 0.5% on average and 7% at most. Moving every atom changed three defects' by at most 0.2%. A mode near a band's edge can count as local in one cell and not in another, and one can be missed if it's weakly localised, above all in a gap, or if it lies mostly on a displaced neighbour. Under 1,000 cm⁻¹ HSE06's values, which come from its forces, are now and then rough. ", "definitions": "A local mode here lies outside the perfect crystal's phonon bands (over 1% above their top, or in a gap and 2.5% clear of them), and has at least 30% of its kinetic energy on the light atoms and their neighbours. The defect's other atoms may have modes of their own, which are given apart, and only where they were calculated and lie over 2% above the bands. The point group is that of the atoms within about 3 Å of the defect, to 0.05 Å. Modes that it makes degenerate are given as one, at their mean, since the cell's shape and its k-points can split them, and can lower the point group too. Wavenumbers are harmonic unless they're called anharmonic, and are for each element's commonest isotope. Whether a mode shows in infrared absorption or Raman scattering isn't calculated. A light atom's force constants and own wavenumbers are with every other atom held, along its three principal axes, and aren't lines of a spectrum. Its quartiles are those of the wavenumbers among which its kinetic energy along that axis is shared once all atoms move. Inside the host's bands these are rough, since they rest mostly on the perfect crystal's force constants, and are no sharp lines. A small v is a vacancy.", "notes": ["In the search r²SCAN preferred a somewhat different structure, so in r²SCAN this one may be metastable."], "structure_in_r²SCAN": {"shape": "One H lies between the sites, with 1 O at 0.98 Å. A 7-fold site of Zr is empty, 1.35 Å from the H.", "point_group": "C1", "atoms_Å": {"H#1": "0.000 0.000 0.000", "O#2": "-0.049 -0.930 0.318", "O#3": "-0.738 1.568 -0.600"}, "largest_force_left_eV/Å": 0.003}, "electrons_in_r²SCAN": {"net_spin_μB": 0, "least_gap_within_one_spin_at_the_k_point_eV": 4.28, "energies_of_other_net_spins_above_it_unrelaxed_eV": {"2 μB": 4.33}}, "top_of_the_host's_phonon_bands_in_r²SCAN": "806 cm⁻¹, from the force constants of a perfect cell of 144 sites. Those lack the long-range field of the longest longitudinal optical waves, which may lie higher, or in a gap. Without that field a gap among the optical bands can also close, and a mode in it then isn't listed.", "local_modes": [{"r²SCAN_wavenumber_cm⁻¹": 3353, "degeneracy": 1, "lies": "316% above the host's phonon bands", "motion": "It mainly stretches O#2–H#1.", "shares_of_its_kinetic_energy": {"H#1": 0.94, "O#2": 0.06}, "moves_for_a_longest_of_1": {"H#1": "0.09 0.94 -0.33", "O#2": "0.00 -0.06 0.02"}, "changes_of_bonds_with_those_moves": {"H#1–O#2": 1.06}, "isotopes_in_r²SCAN": [{"change": "D in place of H at H#1", "wavenumber_cm⁻¹": 2445, "shift_cm⁻¹": -908.4, "ratio_of_H's_to_D's": 1.372}, {"change": "¹⁸O in place of ¹⁶O at O#2", "wavenumber_cm⁻¹": 3342, "shift_cm⁻¹": -11.4}], "anharmonic_in_r²SCAN": {"fundamental_cm⁻¹": "not given, as the stretch pulls on the neighbours too hard for one coordinate to describe it, which makes its harmonic value rough too", "change_in_O#2–H#1_in_Å_and_energy_in_eV": ["-0.262 2.900", "-0.131 0.481", "0.000 0.000", "0.131 0.239", "0.262 0.677", "0.393 1.075", "0.524 1.335", "0.655 1.440"]}, "by_method_cm⁻¹": {"r²SCAN": 3353, "HSE06": 3486, "PBEsol": 3029, "RPBE": 3182}, "methods'_range_as_%_of_their_mean": 14.0}, {"r²SCAN_wavenumber_cm⁻¹": 968, "degeneracy": 1, "lies": "20% above the host's phonon bands", "motion": "H#1 moves across its bond to O#2: a bend, or wag.", "shares_of_its_kinetic_energy": {"H#1": 0.91, "O#2": 0.06}, "moves_for_a_longest_of_1": {"H#1": "-0.64 -0.20 -0.74", "O#2": "0.05 0.01 0.04"}, "isotopes_in_r²SCAN": [{"change": "D in place of H at H#1", "no_value": "It then mixes with other modes, or no longer counts as local."}, {"change": "¹⁸O in place of ¹⁶O at O#2", "wavenumber_cm⁻¹": 965, "shift_cm⁻¹": -3.2}], "by_method_cm⁻¹": {"r²SCAN": 968, "HSE06": 978, "PBEsol": 992, "RPBE": 981}, "methods'_range_as_%_of_their_mean": 2.5}], "light_atoms_in_r²SCAN": [{"atom": "H#1", "neighbours_Å": {"O#2": 0.984}, "nearest_N_O_or_F_that_it_faces": "O#3, at 1.83 Å from it and 2.75 Å from O#2, with an angle of 153° at the H", "principal_axes": [{"axis": "-0.09 -0.94 0.33", "force_constant_eV/Å²": 39.2, "own_wavenumber_cm⁻¹": 3251, "quartiles_cm⁻¹": [3350, 3350, 3350]}, {"axis": "0.62 0.20 0.76", "force_constant_eV/Å²": 3.25, "own_wavenumber_cm⁻¹": 936, "quartiles_cm⁻¹": [970, 970, 970]}, {"axis": "0.78 -0.28 -0.57", "force_constant_eV/Å²": 1.67, "own_wavenumber_cm⁻¹": 672, "quartiles_cm⁻¹": [690, 710, 720]}], "harmonic_zero_point_energy_saved_by_D_meV": 86}], "bonds_by_method_Å": {"H#1–O#2": {"r²SCAN": 0.984, "HSE06": 0.977, "PBEsol": 1.008, "RPBE": 0.995}, "H#1···O#3": {"r²SCAN": 1.834, "HSE06": 1.884, "PBEsol": 1.737, "RPBE": 1.765}}, "host_crystal": {"primitive_cell_Å": ["5.1534 0.0000 -0.0098", "0.0000 5.2249 0.0000", "-0.8617 0.0000 5.2606"], "supercell_matrices": {"72 sites": [[-1, 1, 1], [-1, -1, 1], [1, 0, 2]]}}, "run_times": ["r²SCAN relaxation, force constants and local modes, in VASP, in the small cell (72 atoms): 2,737 s on 16 vCPUs (Intel Xeon).", "HSE06 relaxation and displacements, in VASP, in the small cell (72 atoms): 2,075 s on 32 vCPUs (Intel Xeon).", "PBEsol relaxation and displacements, in VASP, in the small cell (72 atoms): 467 s on 16 vCPUs (AMD EPYC).", "RPBE relaxation and displacements, in VASP, in the small cell (72 atoms): 777 s on 16 vCPUs (AMD EPYC).", "r²SCAN single point at another spin, in VASP, in the small cell (72 atoms): 185 s on 16 vCPUs (AMD EPYC)."]}